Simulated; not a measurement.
{"formula": "LaPd5InP2", "space_group": "P4/mmm", "property": "plasma frequency and Fermi velocity", "method": {"name": "r²SCAN", "program": "The DFT code and BoltzTraP2 26.3.1", "known_error": "In our tests on 28 metals, its plasma frequencies missed the measured ones by 13% in the median and were mostly too high, most of all in the magnets Fe and FeSn, at 1.7 and 2.6 times the measured."}, "notes": ["BoltzTraP2 interpolated the bands from 324 irreducible k-points. The sums over the Fermi surface are at 300 K, without spin–orbit coupling. The plasma frequency is Drude's, unscreened. All electrons are taken to have one mean free path λ, which isn't calculated. Correlations that make electrons heavier are left out."], "values": {"plasma_frequency_eV": 4.15, "rms_fermi_velocity_1e5_m_per_s": 4.95, "resistivity_times_mean_free_path_1e-16_ohm_m2": 15.0, "lowest_plasma_frequency_eV": 4.09, "highest_plasma_frequency_eV": 4.19, "resistivity_times_mean_free_path_along_best_axis_1e-16_ohm_m2": 14.9, "resistivity_times_mean_free_path_along_worst_axis_1e-16_ohm_m2": 15.1}, "structure": {"cell": {"a": 4.185, "c": 8.65}, "sites": [["La", "1a", 0, 0, 0], ["Pd", "1d", 0.5, 0.5, 0.5], ["Pd", "4i", 0, 0.5, 0.2764], ["In", "1b", 0, 0, 0.5], ["P", "2h", 0.5, 0.5, 0.1347]], "relaxed_in": "r²SCAN", "starting_structure": "a guess, made by putting other elements into another crystal's structure, and relaxing or resizing it with learned potentials"}, "ground_state": {"method": "r²SCAN", "program": "dft", "energy_above_hull_meV_per_atom": 20, "magnetic_order": "none"}, "notes_on_the_results": {"notes": ["The plasma frequency is 4.19 eV in the ab plane and 4.09 along c, with a root mean square of 4.15. On their own k-mesh, these sums have 0.45 states per eV and atom at the Fermi level.", "The resistivity times λ is 14.9 × 10⁻¹⁶ Ω m² in the ab plane and 15.1 along c, with a harmonic mean of 15.0."]}, "run_times": {"this_property": ["r²SCAN single point with band energies, 2 runs (9 atoms, 294 k-points): 19 s (bands at 60 k-points) and 25 s (bands at 135 k-points) on 4 vCPUs (AMD EPYC).", "r²SCAN single point with band energies, 3 runs (9 atoms, 294 k-points): from 10 s (bands at 324 k-points) to 17 s (bands at 320 k-points) on 16 vCPUs (AMD EPYC), summing to 39 s.", "BoltzTraP2, band interpolation and Boltzmann transport, 3 runs (9 atoms, 5 bands): from 5 s (60 irreducible k-points) to 8 s (135 irreducible k-points) on 4 vCPUs (Intel Xeon), summing to 19 s.", "Together these used 15 vCPU-minutes."]}}